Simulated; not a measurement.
{"formula": "V16SiC4", "space_group": "C2/m", "property": "orbital make-up of the electronic states", "method": {"name": "r²SCAN, with Löwdin's projections of the states", "program": "our DFT code", "known_error": "In our tests on 61 crystals, our DFT code and VASP agreed within 0.05 eV on a centre and 1 point on a share nine times in ten, but another choice of orbitals often changes a share by 10 to 60% of itself, and typically moves a centre by 0.1 eV, or by 0.3 for an early metal's d and 0.7 for a metal's p."}, "notes": ["Our DFT code projects the states on free atoms' orbitals, made orthogonal by Löwdin's method, and our own script averages over energy, so counts and shares are approximate.", "A shell's centre is the mean energy of the middle 80% of its filled states, over all its element's atoms, and its marks are the means around their 10% and 90% points. Its count includes its share of the bonds, so a formally empty shell has one too.", "Energies are from the Fermi level, and states are counted down to −17 eV. A shell may have gaps between its marks, so its centre is a mean and needn't be a level. Weight in a distant band can pull a mark far out, and the centre too.", "Densities of states are of both spins, and are converged to about 5%, except beside narrow peaks and in dips. Those at the Fermi level are averaged over about 0.1 eV, so beside a steep edge they take in its tail.", "The rest of the states lies in shells that aren't named, such as most elements' outer s, or in no orbital, as between the atoms. Most metals' empty p shells aren't projected on, so their neighbours' counts and shares take in part of that weight."], "structure": {"cell": {"a": 10.301, "b": 7.942, "c": 6.643, "beta": 117.51}, "sites": [["V", "4g", 0, 0.3235, 0], ["V", "4i", 0.1122, 0, 0.2225], ["V", "4i", 0.28, 0, 0.7041], ["V", "4i", 0.371, 0, 0.2397], ["V", "8j", 0.1155, 0.2807, 0.4591], ["V", "8j", 0.145, 0.1578, 0.8718], ["Si", "2c", 0, 0, 0.5], ["C", "8j", 0.2112, 0.2254, 0.2203]], "relaxed_in": "r²SCAN", "starting_structure": "a guess, made by putting other elements into another crystal's structure, and relaxing or resizing it with learned potentials"}, "values": {"filled_shells": {"V 3d": {"electrons_per_atom": 3.9, "centre_eV": -1.86, "lower_mark_eV": -4.7, "upper_mark_eV": -0.5}, "Si 3p": {"electrons_per_atom": 3.1, "centre_eV": -3.85, "lower_mark_eV": -5.7, "upper_mark_eV": -1.9}, "C 2p": {"electrons_per_atom": 3.5, "centre_eV": -4.43, "lower_mark_eV": -5.7, "upper_mark_eV": -2.2}}, "states_at_the_fermi_level_per_eV_per_atom": 0.66, "mean_states_per_eV_per_atom_in_ranges_from_the_fermi_level": {"−1.5 to 0 eV": 1.0, "−0.3 to 0 eV": 0.66, "0 to 0.3 eV": 0.73, "0 to 1.5 eV": 0.82}, "shares_at_the_fermi_level_percent": {"V 3d": 91, "C 2p": 2, "Si 3p": 1, "the rest": 6}, "states_at_the_fermi_level_per_eV_per_atom_of_its_element": {"V 3d": 0.79, "Si 3p": 0.098, "C 2p": 0.077}}, "ground_state": {"method": "r²SCAN", "program": "our DFT code", "energy_above_hull_meV_per_atom": 36, "magnetic_order": "none"}, "notes_on_the_results": {"notes": ["Within 1.5 eV of the Fermi level the density of states, per eV and atom and averaged over about 0.1 eV, is highest (1.42) at the lower end of that range. Within 1.5 eV of the Fermi level it is lowest (0.62) at −0.15 eV."]}, "run_times": {"this_property": ["Our DFT code, r²SCAN single point with density of states (21 atoms, 6×6×6 k-mesh, 11×11×11 k-mesh for the density of states): 95 s on 16 vCPUs (AMD EPYC)."]}}